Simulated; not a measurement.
{"reaction": "Ti(N(CH3)2)4 + Si(OH)(NH2)3 → Ti(OSi(NH2)3)(N(CH3)2)3 + HN(CH3)2", "site": "Si(OH)(NH2)3 stands for a silanol on nitride. The surface is silicon nitride.", "what": "Exchange. It breaks Ti–N and H–O, and makes Ti–O and H–N.", "about": "In area-selective deposition, unwanted growth often starts at a few sites or flaws of the surface that should stay bare. This is one first reaction at such a site, of a precursor, a fragment of one, an inhibitor, a co-reactant or a by-product. The second reactant is a small molecule that stands for one site of a surface, and its other groups only cap the bonds that would go on into the solid. It's free in the gas, so it lacks the solid's stiffness, crowding and neighbouring sites, and a cap that bends round and binds can set a value or a trend. Each molecule is taken as a monomer, though some dimerise, as many of Al's do. The entropies and rates are those of two free molecules, so they don't give a chance of sticking to a surface. The reaction was listed by rule, so the same pair may react faster in another way, and its molecules may never have been made. A complex may be held by a cap, and needn't be the lowest. Formulas show which atoms were joined at the start, and no multiple bonds.", "method": {"program": "PySCF 2.15.1, in Gaussian basis sets with density fitting. Elements beyond Kr have scalar-relativistic core potentials, and lighter ones no relativity.", "search": "The learned potential OrbMol-v2 searched each molecule's shapes, conformers and spins. It sought the path from random guesses with the bonds half made, and by drawing the free molecules together, and followed each saddle down on both sides. Isomers of one complex are taken to interconvert freely.", "structures": "The lowest few forms of each molecule and the lowest path's saddles were relaxed in ωB97X-D3(BJ), in def2-TZVP with def2-SVP on C and H. So were that path's intermediates, and the reactants' complex and the deepest one where the potential binds them by over 34 kJ/mol, in one whole spin. That functional also gave the harmonic vibrations (by finite differences), the dipoles, the Mayer bond orders and the Hirshfeld charges, whose free atoms are spherical, spin-restricted Hartree–Fock ones.", "energies": "Single points on those structures in def2-TZVPD, with no counterpoise correction. ωB97M-V is the main method, and each molecule has the spin that is lowest in it. Open shells are unrestricted, and so is a singlet saddle, pair's complex or molecule with a partly filled d shell, where ωB97X-D3(BJ) finds that lower. Those states were tested for stability only in that functional, from which the others start. The d⁰ molecules of Cr, Ru and Os were tested too, unless a doubt says otherwise, but are taken as open shells only where all four functionals prefer that by 8 kJ/mol or more, since exact exchange favours it. Other singlet molecules are restricted and untested. r²SCAN has no exact exchange, and usually puts barriers too low. Spin–orbit coupling is left out, but for the levels of free O, OH and halogen atoms, which are from separate first-order PBE0 runs in our DFT code.", "thermal_terms": "Ideal gases at 1 bar, of rigid rotors with unscaled harmonic vibrations, each in one conformer. The entropy of modes under about 100 cm⁻¹ is damped by Grimme's formula. All the methods share these terms.", "rates": "Transition-state theory from the free reactants over each saddle, with Eckart's tunnelling. That is in series with their meeting, as hard spheres 5 Å across, and with the products' parting, by detailed balance with such a meeting (or for a single product, with its falling apart at kT/h). They're forward rates, in the limit of high pressure, with any complex in a steady state. An error of 10 kJ/mol changes one eightfold at 300 °C. The shared entropies' error can be tenfold too, and isn't in the spread."}, "known_errors": ["Against measurements on small molecules, ωB97M-V missed three of our five marks. Its reaction enthalpies are off by 7 kJ/mol on average (8%) in 27 cases with no transition metal, which passed, and by 20 (24%) in 14 with one, which missed. Its 16 rates of abstraction are off threefold on average, which passed. Its 12 other rates are off twentyfold, and their changes between like cases by 106%, which missed. The worst are its only two of transition metals: Ti(NMe2)4 with NH3 is ten million times too slow, for no known reason, and Fe(CO)4 with H2, which changes spin, 20,000 times too fast. Its 20 activation energies are off by 7 kJ/mol (42%), which missed. In that order CCSD(T), which lacks that Ti case, is off by 6%, 16%, elevenfold, eightfold and 21%. Four more cases have no calculated rate. Nearly all the rates are of silanes and germanes, and none is of Mo, W, Ru, Rh or Ir, nor of an exchange between centres, a silylation, an addition to an oxo or a transfer of O.", "In 47 random cases with a rate, most of them small, a separate search from other random starts gave one over ten times higher in 1 (2%), by 300,000 times, and over ten times lower in 2.", "DFT refines only the potential's lowest saddle for a stage, unless that fails. ", "No site's model was checked against a measurement on a surface. So a small difference between two sites may be chance."], "molecules": {"Ti(N(CH3)2)4": {"spin": "singlet", "reacting_bonds": ["Ti–N 1.90 Å, order 0.96"], "dipole_D": 0.0, "symmetry_number": 2}, "Si(OH)(NH2)3": {"spin": "singlet", "reacting_bonds": ["H–O 0.96 Å, order 0.94"], "dipole_D": 1.44, "symmetry_number": 1}, "Ti(OSi(NH2)3)(N(CH3)2)3": {"spin": "singlet", "reacting_bonds": ["Ti–O 1.84 Å, order 0.86"], "dipole_D": 1.2, "symmetry_number": 1}, "HN(CH3)2": {"spin": "singlet", "reacting_bonds": ["H–N 1.01 Å, order 0.98"], "dipole_D": 1.07, "symmetry_number": 1}}, "reaction_enthalpy_at_298_K_kJ_mol": {"ωB97M-V": -84.3, "PW6B95-D3(BJ)": -84.4, "PBE0-D3(BJ)": -82.1, "r²SCAN-D4": -83.1, "range": "2.3 kJ/mol, 3% of their mean size", "signs": "agree"}, "of_which_zero_point_kJ_mol": 5.6, "reaction_entropy_at_298_K_J_mol_K": -12.3, "ωB97M-V_reaction_free_energy_at_1_bar_kJ_mol": {"100 °C": -79.3, "200 °C": -77.4, "300 °C": -75.3, "400 °C": -73.1}, "paths": [{"whole_spin": "singlet", "tries": 224, "path": "The lowest found. A lower one may exist.", "stages": [{"saddle_between": "the reactants' complex and the products' complex, by descents on the potential, whose saddle is like this one", "imaginary_mode_cm-1": "234i", "enthalpy_over_the_free_reactants_at_298_K_kJ_mol": {"ωB97M-V": -21.7, "PW6B95-D3(BJ)": -22.4, "PBE0-D3(BJ)": -23.6, "r²SCAN-D4": -27.5, "range": "5.8 kJ/mol, 24% of their mean size", "signs": "agree"}, "of_which_zero_point_kJ_mol": 2.0, "entropy_at_298_K_J_mol_K": -217.1, "parting": ["Ti–N 2.07 Å, order 0.75", "H–O 1.06 Å, order 0.68"], "forming": ["Ti–O 2.22 Å, order 0.40", "H–N 1.52 Å, order 0.19"], "charge_on_the_first_reactants_atoms_e": -0.01, "structure_Å": "Ti 0.00 0.00 0.00; C 1.41 -2.01 -1.72; H 1.64 -1.35 -2.58; H 1.48 -3.05 -2.07; H 2.21 -1.86 -0.96; N 0.11 -1.73 -1.13; C -0.95 -1.88 -2.11; H -1.04 -2.93 -2.45; H -1.92 -1.60 -1.67; H -0.79 -1.25 -3.00; C -1.61 1.67 -1.93; H -2.40 1.42 -1.21; H -1.89 1.22 -2.91; H -1.60 2.77 -2.07; N -0.33 1.18 -1.47; C 0.72 1.48 -2.41; H 1.69 1.13 -2.03; H 0.81 2.57 -2.59; H 0.55 1.00 -3.40; C 1.75 2.28 0.69; H 1.81 2.66 1.73; H 2.69 2.57 0.18; H 0.92 2.78 0.19; N 1.57 0.84 0.66; C 2.69 0.14 1.27; H 3.64 0.41 0.77; H 2.79 0.40 2.34; H 2.56 -0.94 1.21; C -1.88 1.70 1.58; H -2.10 1.60 2.66; H -2.76 2.17 1.11; H -1.03 2.39 1.47; N -1.57 0.42 0.99; C -2.63 -0.55 1.11; H -3.57 -0.19 0.65; H -2.85 -0.80 2.17; H -2.36 -1.49 0.60; N -1.05 -3.55 2.74; H -1.89 -3.40 2.21; H -1.24 -4.11 3.56; Si 0.16 -2.34 2.80; N 1.48 -3.13 3.54; H 2.28 -2.60 3.86; H 1.73 -4.08 3.30; N -0.04 -0.87 3.65; H -0.42 -0.08 3.15; H -0.19 -0.83 4.64; O 0.32 -1.80 1.25; H 0.15 -2.22 0.30"}], "lowest_complexes_found": [{"what": "the products' complex", "enthalpy_over_the_free_reactants_at_298_K_kJ_mol": {"ωB97M-V": -126.1, "PW6B95-D3(BJ)": -124.0, "PBE0-D3(BJ)": -119.0, "r²SCAN-D4": -121.1, "range": "7.1 kJ/mol, 6% of their mean size", "signs": "agree"}, "entropy_at_298_K_J_mol_K": -212.5, "parting": ["Ti–N 2.42 Å, order 0.29", "H–O 2.68 Å, order 0.00"], "forming": ["Ti–O 1.85 Å, order 0.86", "H–N 1.01 Å, order 0.94"], "charge_on_the_first_reactants_atoms_e": 0.15}, {"what": "the reactants' complex", "enthalpy_over_the_free_reactants_at_298_K_kJ_mol": {"ωB97M-V": -37.2, "PW6B95-D3(BJ)": -34.8, "PBE0-D3(BJ)": -38.4, "r²SCAN-D4": -39.0, "range": "4.2 kJ/mol, 11% of their mean size", "signs": "agree"}, "entropy_at_298_K_J_mol_K": -192.2, "parting": ["Ti–N 1.94 Å, order 0.77", "H–O 0.98 Å, order 0.86"], "forming": ["Ti–O 3.90 Å, order 0.02", "H–N 1.90 Å, order 0.06"], "charge_on_the_first_reactants_atoms_e": 0.09}]}], "rates": {"°C": [100, 200, 300, 400], "log10_rate_constant_cm3_per_molecule_and_s": {"ωB97M-V": [-14.7, -15.2, -15.5, -15.7], "PW6B95-D3(BJ)": [-14.6, -15.2, -15.4, -15.6], "PBE0-D3(BJ)": [-14.5, -15.0, -15.3, -15.5], "r²SCAN-D4": [-13.9, -14.6, -15.0, -15.2], "range": [0.8, 0.6, 0.5, 0.5]}, "ωB97M-V_log10_chance_per_collision": [-5.2, -5.7, -6.0, -6.2], "ωB97M-V_limited_at_300_°C_by": "a saddle", "ωB97M-V_tunnelling_factor_at_the_highest_saddle": [1.0, 1.0, 1.0, 1.0]}, "doubts": ["Some of these results are doubtful; see the notes after them."], "notes_on_the_results": {"doubts": ["Its highest saddle lies below the free reactants in electronic energy, where transition-state theory overstates the rate. No barrier was sought on the way into the complex before it."]}, "run_times": ["search over shapes, conformers and spins, with the learned potential OrbMol-v2, 2 runs (37 to 39 atoms): 112 to 272 s each on 16 vCPUs (AMD EPYC, Intel Xeon).", "ωB97X-D3(BJ) relaxations and vibrations, and single points in four functionals, in PySCF (37 atoms): 5,897 s on 16 vCPUs (Intel Xeon).", "search over shapes, conformers and spins, with the learned potential OrbMol-v2, 2 runs (10 to 12 atoms): 25 s each on 4 vCPUs (AMD EPYC, Intel Xeon).", "ωB97X-D3(BJ) relaxations and vibrations, and single points in four functionals, in PySCF (12 atoms): 212 s on 8 vCPUs (AMD EPYC).", "ωB97X-D3(BJ) relaxations and vibrations, and single points in four functionals, in PySCF (39 atoms): 5,976 s on 32 vCPUs (Intel Xeon).", "ωB97X-D3(BJ) relaxations and vibrations, and single points in four functionals, in PySCF (10 atoms): 95 s on 4 vCPUs (AMD EPYC).", "search for a reaction's path, with the learned potential OrbMol-v2 (49 atoms): 3,018 s on 16 vCPUs (AMD EPYC).", "ωB97X-D3(BJ) saddle search and vibrations, and single points in four functionals, in PySCF (49 atoms): 17,809 s on 32 vCPUs (Intel Xeon).", "ωB97X-D3(BJ) relaxation of a complex, its vibrations, and single points in four functionals, in PySCF, 2 runs (49 atoms): 16,603 to 18,675 s each on 32 vCPUs (AMD EPYC, Intel Xeon).", "search for a reaction's path, with the learned potential OrbMol-v2 (49 atoms): 2,829 s on 32 vCPUs (AMD EPYC)."]}